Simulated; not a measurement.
{"film": "amorphous InGaZnO₄", "defect": "two H in an oxygen vacancy", "series": "Pairs of H in oxygen vacancies in amorphous InGaZnO₄, from site to site", "method": "Plane-wave PAW DFT in our DFT code, at the one k-point (¼, ¼, ¼) and at the film's own fixed lattice. r²SCAN found the structures, with the middle of a smooth cutoff at 330 eV in the searches and then at 540 eV. HSE06, DD-PBE0 and HISS are single points at those structures, at 510 eV. DD-PBE0 has 1/ε∞ = 0.276 of exact exchange, by the film's calculated ε∞, and HISS is a double range-separated hybrid. An even number of electrons was relaxed without spin, and then tested for a lower magnetic state in r²SCAN, but in the hybrids only at saddles with a narrow gap. \"HSE06, relaxed\" is no single point, but has each structure converged again in HSE06. At each charge DFT relaxed starting structures about the site, and for a full shell that stayed there a learned potential proposed more. The lowest form at the site was taken, which needn't be the lowest in the cell. Where hops were searched, it then settled, step by step, into any lower minimum that it reaches with its electrons kept, either over less than 0.2 eV or, if that minimum is no hop away, by a way no higher than its lowest hop. Values are for the settled form unless they say otherwise. At charge 0 only forms with both H on metals were searched, and others may lie lower. At +2, which was searched less widely, the pair is H₂, or one H on metal with a hydroxyl near it. A hop moves an O or H by over 1.5 Å to another site, or changes what an H is bonded to. It keeps any trapped electrons at every minimum and saddle on its way, and in r²SCAN has a barrier back of at least 0.15 eV. Its barrier is r²SCAN's highest saddle over the start, with no zero-point energy or correction for images. Where it has several, those within 0.1 eV of that one were tested too, and some lower ones, as where its prefactor is large. Its rate adds the waiting time over any of them that lengthens the wait by a quarter or more in some method. An untested one may still be the slowest. A rate is along that one way, and counts no time in any minimum but the start. A hop's end may fall further. A single hop may be undone, so these aren't the activation energies of diffusion. Climbing-image nudged elastic bands (NEBs) ran towards the likeliest neighbouring minima. A saddle was sought at each hump, and any that converged was relaxed down both sides, until saddles, or NEBs with no hump, joined the two ends, or a few rounds had run. The lowest hops found are given, with each sort of end in turn. Rates are from harmonic transition-state theory with quantum modes and no thermal expansion, times Skodje and Truhlar's tunnelling factor for a parabolic barrier. A prefactor is one saddle's rate divided by exp(−barrier/kT), so it includes the zero-point energy, which the barrier leaves out. Every method's rate has r²SCAN's prefactor, in which any other mode within 15 cm⁻¹ of zero counts as 15. The modes are the whole cell's, at the lower cutoff. Structures and charges are r²SCAN's. In, Ga and Zn count as bonded to O within 2.65, 2.35 and 2.5 Å, and to H within 2.45, 2.2 and 2.25. A bond to O is broken or made if it passes that by 0.15 Å on both sides. Coordinates are in Å from the O, the vacant site, the H or the middle of two H.", "film's_making": "The film is modelled by 8 cubic, periodic and stoichiometric cells of 168 atoms, with no surface and no hydrogen of their own. A learned potential cooled each from a melt, at 10 K/ps from 1,900 to 700 K, at no pressure. r²SCAN relaxed the cells to zero pressure, though a cube keeps a shear stress of about 1 GPa, and aged them: it put a vacancy (neutral, and +2) or a proton at each O, or a hydride beside each metal atom, relaxed, undid that and relaxed again, and kept any form that was over 0.04 eV lower with no O–O or metal–metal bond. A wider search can still find lower ones. A sputtered or ALD film isn't made so, and its structure may differ.", "known_errors": "At 34 sites r²SCAN's search was repeated with twice the effort and another seed. Of their 50 lowest barriers, 37 stayed within 0.05 eV. The rest moved by a median of 24%, and three several-fold, mostly as the defect began in another form. At the full cutoff and with opposite finite differences, 12 hops' r²SCAN prefactors moved by 0.08 of a decade (root mean square; 20%), but the harmonic approximation itself wasn't tested. Converged again in cells eight times as large, in r²SCAN at the lower cutoff, 61 barriers moved by 0.10 eV (root mean square; 12% of their mean), and most where the defect rearranges the film widely. Nine more had saddles whose filled level lay over r²SCAN's conduction edge or within 0.3 eV of it, and at least four of those ionised. Even with their electrons kept at the defect, the nine fell by 25% on average (17% in HSE06 at those structures), and two by over 75%. At the same structures, 31 r²SCAN barriers differed in VASP by 0.05 eV (root mean square; 6%). Against the RPA at the same structures, 36 barriers of defects with H were on average 12% lower in r²SCAN, and 7 to 8% in HSE06 and DD-PBE0, while HISS's scattered by 12%. For 24 of bare vacancies, the root mean square difference was 5% in HSE06 and DD-PBE0, 10% in r²SCAN and 14% in HISS.", "lab_check": "We found no measured barrier or rate that is known to be this defect's, so these values are unchecked. Models of films' anneals and transistors' drift that were built on like calculations have missed their tests against measurements.", "cell": {"atoms": "In24 Ga24 Zn24 O96", "side_Å": 12.93, "film's_density_g/cm³": 5.84}, "site": "cell 1, site 94 (In3), an O that was chosen at random, apart from its cell's others", "charges": [{"charge": "0", "start": {"vacant_O_site_in_the_perfect_film": {"its_metals_(and_how_many_O_each_has)": "In at 2.05 Å (5 O), In at 2.06 Å (5 O), In at 2.12 Å (5 O)", "Bader_charge_e": -1.28, "electron's_potential_energy_over_the_mean_at_O_eV": 0.17}, "hydrogen_is": "one H on metal and a hydroxyl", "hydrogen": [{"nearest_O_Å": 0.983, "next_O_Å": 1.73, "between_those_O_Å": 2.66, "nearest_O's_metals": "In at 2.15 Å (5 O), In at 2.20 Å (6 O)", "other_H_Å": 3.296, "Bader_charge_e": 0.6}, {"nearest_O_Å": 2.615, "its_metals": "In at 1.84 Å (4 O), In at 1.96 Å (5 O)", "other_H_Å": 3.296, "Bader_charge_e": -0.47}], "trapped_electrons": {"of_the_highest_filled_level": "In with 3 O has 43% (and gains 1.09 e)"}}, "search": "211 relaxations at neighbouring places, 83 NEBs and 83 saddles", "ionising": "It can give electrons to the conduction band. In r²SCAN the lowest such way found has its top 0.33 eV over the start. That is only an upper bound, and has no rate, since the band lies well over its true edge at this k-point. That way is lower than any hop that was found at this charge, so in r²SCAN it would probably ionise first.", "hops": [{"hop": "from one H on metal and a hydroxyl to two H on metals", "saddles_on_the_way": 4, "H_moves_Å": [2.05, 0.21], "film's_change": {"furthest_move": "O by 1.05 Å", "move_over_0.5_Å": "4 O, 2 Ga, 1 Zn and 1 In", "bonds_broken": "1 In–O, 3 Ga–O and 1 Zn–O", "bonds_made": "3 In–O and 2 Ga–O"}, "saddle": {"its_unstable_mode_moves_most": "H", "hydrogen": [{"nearest_O_Å": 1.493, "its_metals": "In at 1.82 Å (3 O)", "other_H_Å": 2.692, "Bader_charge_e": 0.05}, {"nearest_O_Å": 2.558, "its_metals": "In at 1.83 Å (4 O), In at 1.94 Å (5 O)", "other_H_Å": 2.692, "Bader_charge_e": -0.46}], "atoms_within_3.5_Å_of_the_moving_H_xyz": "H 0.00 0.00 0.00; O -0.72 0.53 1.20; In 0.89 -0.41 -1.54; O 0.90 -1.82 1.67; H 2.59 0.74 0.05; O -0.57 2.47 -1.16; In -2.77 -0.01 0.88; Ga -1.18 2.60 0.58; O -2.85 0.57 -1.30; In 2.15 2.39 0.71; Ga -1.74 1.66 -2.30; O 2.84 -1.51 -1.15; In -0.73 0.37 3.32; Ga -0.67 -2.60 2.14; O -2.35 -2.09 1.47; O 0.51 -2.06 -2.78", "imaginary_wavenumber_cm⁻¹": 580}, "end": {"hydrogen_is": "two H on metals", "hydrogen": [{"nearest_O_Å": 2.191, "its_metals": "In at 1.68 Å (3 O)", "other_H_Å": 2.925, "Bader_charge_e": -0.23}, {"nearest_O_Å": 2.534, "its_metals": "In at 1.84 Å (4 O), In at 2.07 Å (5 O)", "other_H_Å": 2.925, "Bader_charge_e": -0.47}]}, "end_over_the_start_eV": {"r²SCAN": 0.75, "HSE06": 0.75, "DD-PBE0": 0.7, "HISS": 0.49, "HSE06, relaxed": 0.77}, "barrier's_range_across_methods": {"eV": 0.14, "percent_of_their_mean": 16}, "zero-point_change_eV": -0.12, "rates": {"100 °C": {"prefactor_THz": 38.0, "log10_of_the_rate_per_second": {"r²SCAN": 1.3, "HSE06": 1.0, "DD-PBE0": 1.2, "HISS": 2.7, "HSE06, relaxed": 0.8}, "range_in_decades": 1.9, "H's_rate_over_D's": 4.9}, "250 °C": {"prefactor_THz": 11.0, "log10_of_the_rate_per_second": {"r²SCAN": 4.3, "HSE06": 4.1, "DD-PBE0": 4.3, "HISS": 5.3, "HSE06, relaxed": 3.9}, "range_in_decades": 1.3, "H's_rate_over_D's": 3.0}, "400 °C": {"prefactor_THz": 6.1, "log10_of_the_rate_per_second": {"r²SCAN": 6.0, "HSE06": 5.8, "DD-PBE0": 5.9, "HISS": 6.7, "HSE06, relaxed": 5.7}, "range_in_decades": 1.0, "H's_rate_over_D's": 2.3}}}, {"hop": "the proton moves", "saddles_on_the_way": 4, "places_move,_whichever_atoms_take_them,_by_Å": {"the hydroxyl's O": 3.86, "the proton": 4.2, "the hydride": 0.16}, "film's_change": {"furthest_move": "Ga by 1.46 Å", "move_over_0.5_Å": "1 Ga, 2 Zn, 5 O and 1 In", "bonds_broken": "3 Ga–O and 2 Zn–O", "bonds_made": "1 In–O, 3 Ga–O and 2 Zn–O"}, "saddle": {"its_unstable_mode_moves_most": "H", "hydrogen": [{"nearest_O_Å": 1.455, "its_metals": "In at 1.80 Å (3 O)", "other_H_Å": 2.71, "Bader_charge_e": 0.07}, {"nearest_O_Å": 2.611, "its_metals": "In at 1.83 Å (4 O), In at 1.98 Å (5 O)", "other_H_Å": 2.71, "Bader_charge_e": -0.47}], "atoms_within_3.5_Å_of_the_moving_H_xyz": "H 0.00 0.00 0.00; O -0.60 1.32 -0.02; In 0.99 -1.42 -0.49; Ga -1.83 0.91 -1.32; H 2.55 0.01 0.90; Ga -0.83 1.46 2.13; O -0.70 -0.35 2.69; O 1.74 0.05 -2.26; O -2.90 -0.28 -0.46; Zn 0.43 2.98 -0.26; O -1.10 0.48 -3.00; In 2.34 1.69 1.59; O 0.50 2.76 1.75; O 2.37 2.53 -0.37", "imaginary_wavenumber_cm⁻¹": 696}, "end": {"hydrogen_is": "one H on metal and a hydroxyl", "hydrogen": [{"nearest_O_Å": 0.997, "next_O_Å": 1.69, "between_those_O_Å": 2.67, "nearest_O's_metals": "Ga at 1.84 Å (4 O), Zn at 1.98 Å (4 O)", "other_H_Å": 2.963, "Bader_charge_e": 0.62}, {"nearest_O_Å": 2.681, "its_metals": "In at 1.83 Å (4 O), In at 2.01 Å (4 O)", "other_H_Å": 2.963, "Bader_charge_e": -0.46}], "trapped_electrons": {"of_the_highest_filled_level": "In with 2 O has 42% (and gains 1.08 e)"}}, "end_over_the_start_eV": {"r²SCAN": 0.71, "HSE06": 0.72, "DD-PBE0": 0.75, "HISS": 0.88}, "barrier_eV": {"r²SCAN": 1.6, "HSE06": 1.78, "DD-PBE0": 1.81, "HISS": 1.97, "HSE06, relaxed": 1.8}, "barrier's_range_across_methods": {"eV": 0.38, "percent_of_their_mean": 21}, "zero-point_change_eV": -0.19, "rates": {"100 °C": {"prefactor_THz": 430.0, "log10_of_the_rate_per_second": {"r²SCAN": -6.9, "HSE06": -9.3, "DD-PBE0": -9.8, "HISS": -12.0, "HSE06, relaxed": -9.6}, "range_in_decades": 5.1, "H's_rate_over_D's": 5.3}, "250 °C": {"prefactor_THz": 82.0, "log10_of_the_rate_per_second": {"r²SCAN": -1.5, "HSE06": -3.2, "DD-PBE0": -3.6, "HISS": -5.1, "HSE06, relaxed": -3.4}, "range_in_decades": 3.6, "H's_rate_over_D's": 3.2}, "400 °C": {"prefactor_THz": 36.0, "log10_of_the_rate_per_second": {"r²SCAN": 1.6, "HSE06": 0.3, "DD-PBE0": 0.0, "HISS": -1.2, "HSE06, relaxed": 0.1}, "range_in_decades": 2.8, "H's_rate_over_D's": 2.4}}, "notes": ["At the end, relaxing in HSE06 led to another structure, with a move of 2.7 Å, so that has no value."]}, {"hop": "from one H on metal and a hydroxyl to H₂", "saddles_on_the_way": 5, "H_moves_Å": [4.83, 6.42], "film's_change": {"furthest_move": "Ga by 1.36 Å", "move_over_0.5_Å": "1 Ga, 2 Zn, 8 O and 2 In", "bonds_broken": "2 In–O, 3 Ga–O and 2 Zn–O", "bonds_made": "4 In–O, 3 Ga–O and 2 Zn–O"}, "saddle": {"its_unstable_mode_moves_most": "H", "hydrogen": [{"nearest_O_Å": 2.381, "its_metals": "In at 1.82 Å (4 O)", "other_H_Å": 1.018, "Bader_charge_e": -0.19}, {"nearest_O_Å": 2.703, "its_metals": "In at 2.08 Å (4 O), In at 2.15 Å (4 O)", "other_H_Å": 1.018, "Bader_charge_e": -0.12}], "atoms_within_3.5_Å_of_the_moving_H_xyz": "H 0.00 0.00 0.00; H -0.80 -0.63 -0.06; In 0.81 1.88 0.38; In -0.89 -0.52 -1.88; In 2.35 -0.76 -0.37; O 1.05 -1.86 -1.65; O -1.87 1.41 -1.60; O 1.18 1.01 2.38; In 0.47 -0.95 2.64; O -2.30 -0.04 1.69; O 1.86 -1.91 1.37; O -0.67 -2.39 1.74; Ga -2.38 1.77 1.24; O -1.16 2.97 0.54; O 0.81 2.93 -1.53; O 0.16 0.48 -3.44", "imaginary_wavenumber_cm⁻¹": 791}, "end": {"hydrogen_is": "H₂", "hydrogen": [{"nearest_O_Å": 2.825, "other_H_Å": 0.745, "Bader_charge_e": 0.01}, {"nearest_O_Å": 2.92, "other_H_Å": 0.745, "Bader_charge_e": -0.02}], "trapped_electrons": {"of_the_highest_filled_level": "In with 4 O has 17% (and gains 0.59 e), In with 4 O has 14% (and gains 0.49 e)", "closest_of_those_metals": "In–In at 3.06 Å, against 3.56 in the perfect film"}}, "end_over_the_start_eV": {"r²SCAN": 0.64, "HSE06": 0.75, "DD-PBE0": 0.8, "HISS": 0.99}, "barrier_eV": {"r²SCAN": 2.4, "HSE06": 2.55, "DD-PBE0": 2.6, "HISS": 2.74, "HSE06, relaxed": 2.56}, "barrier's_range_across_methods": {"eV": 0.34, "percent_of_their_mean": 13}, "zero-point_change_eV": -0.19, "rates": {"100 °C": {"prefactor_THz": 770.0, "log10_of_the_rate_per_second": {"r²SCAN": -17.5, "HSE06": -19.6, "DD-PBE0": -20.2, "HISS": -22.1, "HSE06, relaxed": -19.7}, "range_in_decades": 4.6, "H's_rate_over_D's": 5.9}, "250 °C": {"prefactor_THz": 150.0, "log10_of_the_rate_per_second": {"r²SCAN": -8.9, "HSE06": -10.4, "DD-PBE0": -10.8, "HISS": -12.2, "HSE06, relaxed": -10.5}, "range_in_decades": 3.3, "H's_rate_over_D's": 3.4}, "400 °C": {"prefactor_THz": 67.0, "log10_of_the_rate_per_second": {"r²SCAN": -4.1, "HSE06": -5.3, "DD-PBE0": -5.6, "HISS": -6.7, "HSE06, relaxed": -5.4}, "range_in_decades": 2.6, "H's_rate_over_D's": 2.6}}, "notes": ["At the end, relaxing in HSE06 led to another structure, with a move of 0.8 Å, so that has no value."]}]}], "note_on_the_runs": "A run of rough relaxations has up to four, with the time of all and the steps of the longest.", "run_times": ["rough r²SCAN relaxations of a search, in our DFT code, 16 runs (169 atoms): 21 to 50 s each on one H200.", "rough r²SCAN relaxations of a search, in our DFT code, 32 runs (169 atoms): 165 to 922 s each on 8 vCPUs (AMD EPYC, Intel Xeon).", "rough r²SCAN bands, with their saddles and descents, in our DFT code, 83 runs (169 atoms): 67 to 1,989 s each on 8 vCPUs (AMD EPYC, Intel Xeon).", "rough r²SCAN relaxations of a search, in our DFT code, 8 runs (169 atoms): 632 to 1,884 s each on 4 vCPUs (AMD EPYC, Intel Xeon).", "r²SCAN saddle search and single point, in our DFT code, 4 runs (169 atoms): 245 to 823 s each on 8 vCPUs (AMD EPYC).", "single points in HSE06, DD-PBE0, HISS, with the search for lower states, in our DFT code, 6 runs (169 atoms): 44 to 111 s each on one H200.", "HSE06 saddle search and single point, in our DFT code, 3 runs (169 atoms): 28 to 31 s each on one H200.", "r²SCAN relaxation and single point, in our DFT code, 3 runs (169 atoms): 173 to 279 s each on 8 vCPUs (AMD EPYC).", "HSE06 relaxation and single point, in our DFT code, 3 runs (169 atoms): 24 to 41 s each on one H200.", "the whole cell's rough r²SCAN force constants, by finite differences, in our DFT code (169 atoms): 209 s on one H100.", "the whole cell's rough r²SCAN force constants, by finite differences, in our DFT code, 3 runs (169 atoms): 177 to 187 s each on one H200."]}